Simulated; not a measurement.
{"formula": "HfVN", "space_group": "P4/nmm", "property": "Bader charges", "method": {"name": "r²SCAN, with Bader's analysis of the density", "program": "our DFT code", "known_error": "In our tests on over 100 crystals, our DFT code's and VASP's mean charges of an element differed by 0.01 e in the median, and by about 0.3 e at most, in perchlorates, where our DFT code's match a calculation with all the electrons."}, "notes": ["A Bader charge is not an oxidation state: in a salt it's usually smaller, and in an alloy it also counts how the atoms share the space.", "Our own script averages the atoms' charges, and gives any maximum of the density on a bond between two like atoms of a non-metal or metalloid to those atoms.", "Electrons between the atoms, as in an electride, count as an atom's unless the density has a maximum there.", "The values leave out spin–orbit coupling."], "structure": {"origin_choice": 2, "cell": {"a": 3.189, "c": 7.308}, "sites": [["Hf", "2c", 0.25, 0.25, 0.163], ["V", "2c", 0.25, 0.25, 0.5716], ["N", "2c", 0.25, 0.25, 0.8553]], "relaxed_in": "r²SCAN", "starting_structure": "a guess, made by putting other elements into another crystal's structure, and relaxing or resizing it with learned potentials"}, "values": {"mean_charges_e": {"Hf": 1.9, "V": 0.02, "N": -1.92}, "mean_basin_volumes_Å3": {"Hf": 11.8, "V": 13.8, "N": 11.6}}, "ground_state": {"method": "r²SCAN", "program": "our DFT code", "energy_above_hull_meV_per_atom": 0, "magnetic_order": "none"}, "run_times": {"this_property": ["Our DFT code, r²SCAN single point with Bader charges (6 atoms, 1,152 k-points): 28 s on 4 vCPUs (AMD EPYC)."]}}